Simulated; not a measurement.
{"series": "Adsorption of the compounds MF6 on bare Cu₂O(111)", "what_changes": "the central atom M", "about": "These values are gathered from the members' own records, and the series may have further members that aren't given here. A pair of members is compared in the methods that have both. The methods disagree on it if two put it in opposite orders, each by more than any stated margin, and it's otherwise too close to tell if one is within that margin. Signs are counted likewise. A percentage is null where the mean size is within the margin. Agreement between methods doesn't show that they're right.", "quantities": [{"quantity": "adsorption energy, in eV", "methods_and_checks": ["Plane-wave PAW DFT, with one adsorbate in a periodic slab's cell. A learned potential proposed the poses, r²SCAN+rVV10 relaxed the best, and the other functionals took its lowest structure, which they relaxed again on metals and left as it was elsewhere, so another form may be lower in them. Each value is for the lowest structure found in which the adsorbate stays whole, counted from the clean slab and the free adsorbate, and is negative for binding. A member that reacted in every start, or in effect in its lowest structure, is missing. Reactions weren't searched for and no barrier was calculated, so a member with no remark on a lower product may be only metastable too. Members can also differ in their cell, as each one's coverage shows, and unlike surfaces in their slab's thickness and in how fully they're ended."], "members": [{"member": "SF6", "note": "0.8 per nm²; no bond to the surface; counted from another form of the clean slab, 0.11 eV below its first in r²SCAN+rVV10; the search also met a lower product of a reaction, at -2.47 eV in r²SCAN+rVV10; that product may have a partly filled band, so its energy may depend more than usual on the coverage; its class is unchecked against measurements", "r²SCAN+rVV10": -0.36, "rev-vdW-DF2": -0.19, "RPBE-D3": -0.28, "HSE06-D3": -0.33, "ωB97M-V": -0.3}, {"member": "MoF6", "note": "0.8 per nm²; Mo bonded to the surface's O at 1.96 Å, with 3 Mo–F bonds much stretched; counted from a metastable form of the clean slab; its class is unchecked against measurements; its own record has a doubt", "r²SCAN+rVV10": -2.28, "rev-vdW-DF2": -1.49, "RPBE-D3": -1.6, "HSE06-D3": -2.11}, {"member": "WF6", "note": "0.8 per nm²; W bonded to the surface's O at 1.92 Å; counted from another form of the clean slab, 0.11 eV below its first in r²SCAN+rVV10; its class is unchecked against measurements", "r²SCAN+rVV10": -1.4, "rev-vdW-DF2": -0.87, "RPBE-D3": -0.74, "HSE06-D3": -1.38, "ωB97M-V": -1.4}], "agreement": {"margin": 0.05, "all methods": {"on_each_member's_sign": {"agree": 3, "disagree": 0}, "on_each_pair's_order": {"agree": 3, "disagree": 0}}, "rev-vdW-DF2 against r²SCAN+rVV10": {"on_each_member's_sign": {"agree": 3, "disagree": 0}, "on_each_pair's_order": {"agree": 3, "disagree": 0}, "mean_difference": 0.497, "mean_absolute_difference_as_percent_of_the_mean_size": 36.9, "mean_absolute_difference_in_changes_between_members_as_percent_of_their_mean_size": 32.3}, "RPBE-D3 against r²SCAN+rVV10": {"on_each_member's_sign": {"agree": 3, "disagree": 0}, "on_each_pair's_order": {"agree": 3, "disagree": 0}, "mean_difference": 0.473, "mean_absolute_difference_as_percent_of_the_mean_size": 35.1, "mean_absolute_difference_in_changes_between_members_as_percent_of_their_mean_size": 31.2}, "HSE06-D3 against r²SCAN+rVV10": {"on_each_member's_sign": {"agree": 3, "disagree": 0}, "on_each_pair's_order": {"agree": 3, "disagree": 0}, "mean_difference": 0.0733, "mean_absolute_difference_as_percent_of_the_mean_size": 5.4, "mean_absolute_difference_in_changes_between_members_as_percent_of_their_mean_size": 7.8}, "ωB97M-V against r²SCAN+rVV10": {"on_each_member's_sign": {"agree": 2, "disagree": 0}, "on_each_pair's_order": {"agree": 1, "disagree": 0}, "mean_difference": 0.03, "mean_absolute_difference_as_percent_of_the_mean_size": 3.4, "mean_absolute_difference_in_changes_between_members_as_percent_of_their_mean_size": 5.8}}}]}